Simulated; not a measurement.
{"formula": "CsCmO2", "space_group": "P6_3/mmc", "property": "altermagnetism and spin splitting", "method": {"name": "r²SCAN", "program": "dft", "known_error": "Its classing of a given order agreed with a second analysis for all 137 antiferromagnets in our tests, so it is as sure as the calculated order and structure."}, "notes": ["These values belong to the calculated collinear order, which may well not be the real one, and another order would have others.", "The values leave out spin–orbit coupling.", "The remaining notes are on the crystal's structure and ground state.", "Nearly all the compounds of Cm from which the hull is built are copies of like elements' compounds, so a missing competing phase is likelier than usual.", "A non-collinear magnetic order, of which none was calculated, may be lower.", "The gap in r²SCAN is typically 20 to 30% too narrow, by our tests.", "With spin–orbit coupling a gap in r²SCAN is usually too narrow, so it needn't be nearer the real one than the gap without.", "r²SCAN can choose the wrong magnetic order, or give one to a crystal that really has none."], "values": {"is_altermagnet": false, "largest_spin_moment_within_a_sphere_μB": 6.43, "best_other_order_less_best_altermagnet_meV_per_magnetic_atom": -21}, "structure": {"cell": {"a": 3.646, "c": 13.744}, "sites": [["Cs", "2c", "1/3", "2/3", 0.25], ["Cm", "2a", 0, 0, 0], ["O", "4f", "1/3", "2/3", 0.5849]], "relaxed_in": "r²SCAN", "starting_structure": "a guess, made by putting other elements into another crystal's structure, with its cell estimated from like compounds, by learned potentials and a fit to DFT's volumes"}, "ground_state": {"method": "r²SCAN", "program": "dft", "energy_above_hull_meV_per_atom": 0, "magnetic_order": "antiferromagnetic"}, "notes_on_the_results": {"notes": ["In the calculated order, spins are opposed in 2/3 of the Cm–Cm pairs at 3.65 Å. The real crystal's pattern can be another.", "It isn't an altermagnet, since a translation takes one spin's atoms to the other's, which makes the two spins' bands the same at every k-point. Of the orders that were searched, the best altermagnet lies 21 meV per Cm higher. That compares the best order of each sort on the structure and k-points of the search's rougher runs, and so leaves out what each gains by relaxing."]}}